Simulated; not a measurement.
{"material": "P-6m2 MoC(11-20) on Pna2₁ MgSiN₂(100)", "family": "metals on semiconductors and insulators", "design": {"substrate": "MgSiN2", "film": "MoC", "fit": 1}, "method": "One abrupt interface between two stoichiometric slabs in vacuum, at 0 K, with the film strained to the substrate. Indices are on the axes of each space group's standard setting. Each crystal was relaxed beforehand in r²SCAN+rVV10 in VASP. The learned potential PET-MAD ranked its faces and endings, and with D3 chose the arrangement, and but for magnetic metals and some other magnets set the film's thinning and inner displacements and each slab's far face, which DFT holds as they are. r²SCAN+rVV10 in our DFT code (PAW, 480 eV, dipole correction) relaxed up to 6 Å on each side of the interface, and the same atoms of each slab alone, for up to three pairs of endings. The values are those of the pair with the highest work of separation less the cost of its two cuts, which is the potential's less what the bare slabs gain in DFT. Band edges are those of the unstrained bulk crystals in HSE06, plus any spin–orbit shift from r²SCAN in VASP, lined up by the atoms' potentials in each slab's middle, and followed to the interface along any field there.", "check_against_measurements": {"summary": "The barriers were compared with published measurements on 249 pairs, whatever face was measured and with a pair's two barriers related by its measured gap, and were 0.45 eV off for electrons and 0.53 for holes (root mean square), with the largest misses on wide gaps. Their differences between two substrates under one metal beat predicting none, though for electrons only narrowly without the gaps of over 5 eV, but those between two metals on one substrate didn't: they were 0.44 eV off against 0.38, though 70% of those measured at 0.2 eV or more had the right sign. The works were compared with those of 62 pairs, mostly from liquid drops on ceramics or glass and then raised by 28% (the median by which the solid metals' calculated surface energies exceed their liquids' measured surface tensions), and were 0.76 J/m² too high on average, most of all on nitrides, SiC and diamond, and their differences were worse than predicting none (1.04 against 0.54 J/m²). The dipole is unchecked. Where two metals' barriers were calculated to differ by 0.65 eV or more, the measured difference was typically a third of that, so a ranking of metals is the calculation's, and may not hold in real contacts. The 25 electron barriers that were calculated at 0.6 eV or less, with 1.5 eV or more for holes, were 0.5 eV too low on average. About a fifth of the library was added after this comparison: most of its magnets, ordered alloys and semimetals, every crystal of over 24 atoms, and those with Pr, Nd or a noble gas. Eleven electron barriers with those metals, seven of them Cr's, were then 0.77 eV off, or 0.43 without Cr on BN, which was 2.2 eV too low. Three more were stopped unfinished.", "properties": {"electron barrier": {"bar": "missed, with an error in a change of substrate of 0.63 eV, against a bar of 0.40 and 1.31 for predicting no change", "least_change_taken_as_resolved": "0.65 eV"}, "hole barrier": {"bar": "missed, with an error in a change of substrate of 0.80 eV, against a bar of 0.40 and 1.71 for predicting no change", "least_change_taken_as_resolved": "0.8 eV"}}, "failed": {"a barrier's change between two metals on one substrate": "an error of 0.44 eV, against a bar of 0.40 and 0.38 for predicting no change", "work of separation": "an error in a change of 1.04 J/m², against a bar of 0.45 and 0.54 for predicting no change"}}, "known_limit": "Against measurements of liquid metals on crystals with a gap, this method's works of separation did worse than predicting no change. They are those of ideal, clean faces, and can be many times the measured ones, above all on diamond, SiC and nitrides.", "warnings": ["Nothing tests how far the two crystals would react in time, or whether this interface could be grown. Other faces, endings or oxygen contents can give very different values."], "substrate": {"formula": "MgSiN2", "space_group": "Pna2_1", "lattice_lengths_A": [5.261, 6.445, 4.974], "face": "(100)", "cells_in_the_ending": 1, "outer_planes_before_relaxing": "MgSiN, N at 0.3 Å, MgSiN at 0.9 Å, N at 1.1 Å", "on_the_relaxed_bare_face": "each element's outermost atom lies at a depth of 0.0 Å for N, 0.0 Å for Mg and 0.6 Å for Si", "hse06_gap_eV": 5.59, "r2scan_rvv10_gap_without_spin_orbit_coupling_eV": 4.77, "spin_orbit_coupling_included": false, "bare_ionisation_energy_eV": 6.37, "bare_electron_affinity_eV": 0.78}, "film": {"formula": "MoC", "space_group": "P-6m2", "lattice_lengths_A": [2.909, 2.909, 2.82], "face": "(11-20)", "cells_in_the_ending": 1, "outer_planes_before_relaxing": "MoC, MoC at 1.5 Å, MoC at 2.9 Å", "on_the_relaxed_bare_face": "each element's outermost atom lies at a depth of 0.0 Å for Mo and 0.1 Å for C", "note": "The lattice lengths are the unstrained crystal's, and the bare levels the strained film's.", "bare_work_function_eV": 4.3}, "fit": "7 cells of MoC(11-20) on 3 of MgSiN₂(100), with [1-100] along [001], in 96.2 Å² and 280 atoms; the film is strained by −1.3% and −2.0% in the plane and +1.0% along its normal", "values": {"electron_barrier_eV": 2.59, "hole_barrier_eV": 3.0, "work_of_separation_J_per_m2": 3.18, "shortest_distance_across_A": 1.9, "interface_dipole_eV": 0.93}, "standard_errors": {}, "definitions": {"electron_barrier_eV": "The substrate's conduction edge less the Fermi level.", "hole_barrier_eV": "The Fermi level less the substrate's valence edge.", "work_of_separation_J_per_m2": "The energy to part the interface into two relaxed slabs, with the film still strained.", "shortest_distance_across_A": "The shortest distance between an atom of the substrate and one of the film.", "interface_dipole_eV": "How far joining raises the film's levels against the substrate's, from where a common vacuum level puts them."}, "search": ["the learned potential PET-MAD, with D3's dispersion, relaxed 32 placings, and has a work of separation of 3.42 J/m² for this one", "MgSiN₂ ends, before relaxing and in one cell of its face, in MgSiN, N at 0.3 Å, MgSiN at 0.9 Å, N at 1.1 Å", "MoC ends, before relaxing and in one cell of its face, in MoC, MoC at 1.5 Å, MoC at 2.9 Å"], "other_endings": [], "bonding": "shortest distance across 1.90 Å (C–Si, the film's atom first); contacts within 1.17 times their covalent radii and 0.7 Å of both atoms' shortest: C–Si 3.1 per nm² at 1.90–2.01 Å, Mo–N 9.4 per nm² at 2.00–2.54 Å, C–Mg 3.1 per nm² at 2.14–2.37 Å, Mo–Si 2.1 per nm² at 2.71–2.73 Å, Mo–Mg 2.1 per nm² at 2.83–2.91 Å", "structure": {"cell_A": [[4.974, 0.0, 0.0], [0.0, 19.336, 0.0], [0.0, 0.0, 43.2]], "symbols": "N Mg Si N N Si Mg N N Mg Si N N Si Mg N N Mg Si N N Si Mg N N Mg Si N N Si Mg N N Mg Si N N Si Mg N N Mg Si N N Si Mg N N Mg Si N N Si Mg N N Mg Si N N Si Mg N N Mg Si N N Si Mg N N Mg Si N N Si Mg N N Mg Si N N Si Mg N N Mg Si N N Si Mg N N Mg Si N N Si Mg N N Mg Si N N Si Mg N N Mg Si N N Si Mg N N Mg Si N N Si Mg N N Mg Si N N Si Mg N N Mg Si N N Si Mg N N Mg Si N N Si Mg N N Mg Si N N Si Mg N N Mg Si N N Si Mg N Mo C Mo C Mo C Mo C Mo C Mo C Mo C Mo C Mo C Mo C Mo C Mo C Mo C Mo C Mo C Mo C Mo C Mo C Mo C Mo C Mo C Mo C Mo C Mo C Mo C Mo C Mo C Mo C Mo C Mo C Mo C Mo C Mo C Mo C Mo C Mo C Mo C Mo C Mo C Mo C Mo C Mo C Mo C Mo C Mo C Mo C Mo C Mo C Mo C Mo C Mo C Mo C Mo C Mo C Mo C Mo C", "substrate_atoms": 168, "positions_from_the_learned_potential_A": [[0.39, 5.49, 7.22], [2.4, 5.61, 7.27], [2.31, 2.47, 7.79], [0.69, 2.6, 7.57], [3.2, 3.86, 8.02], [4.96, 4.11, 8.08], [4.97, 0.76, 8.12], [2.89, 0.97, 8.32], [0.36, 4.2, 9.84], [2.49, 4.06, 10.02], [2.41, 0.79, 10.05], [0.7, 0.61, 10.14], [3.19, 5.84, 10.67], [4.92, 5.63, 10.76], [4.97, 2.42, 10.82], [2.87, 2.22, 10.96], [0.38, 5.44, 12.45], [2.48, 5.65, 12.58], [2.42, 2.41, 12.65], [0.69, 2.61, 12.77], [3.18, 3.84, 13.28], [4.91, 4.03, 13.39], [4.97, 0.79, 13.47], [2.87, 1.0, 13.6], [0.38, 4.22, 15.08], [2.48, 4.01, 15.21], [2.42, 0.81, 15.29], [0.69, 0.62, 15.4], [3.18, 5.83, 15.91], [4.91, 5.64, 16.02], [4.97, 2.43, 16.1], [2.87, 2.22, 16.23], [0.38, 5.44, 17.71], [2.48, 5.65, 17.84], [2.42, 2.41, 17.92], [0.69, 2.61, 18.03], [3.18, 3.84, 18.54], [4.91, 4.03, 18.66], [4.97, 0.79, 18.73], [2.87, 1.0, 18.86], [0.37, 4.22, 20.35], [2.47, 4.01, 20.46], [2.42, 0.79, 20.52], [0.7, 0.58, 20.64], [3.18, 5.81, 21.23], [4.9, 5.59, 21.36], [4.96, 2.4, 21.28], [2.88, 2.2, 21.49], [0.32, 5.29, 23.09], [2.5, 5.59, 23.18], [2.39, 2.25, 23.14], [0.67, 2.45, 23.17], [3.16, 3.58, 24.1], [4.96, 3.78, 24.03], [4.95, 0.7, 24.05], [2.86, 0.81, 24.1], [0.39, 11.93, 7.22], [2.4, 12.06, 7.27], [2.31, 8.91, 7.79], [0.69, 9.04, 7.57], [3.2, 10.3, 8.02], [4.96, 10.56, 8.08], [4.97, 7.2, 8.12], [2.89, 7.42, 8.32], [0.36, 10.65, 9.84], [2.49, 10.5, 10.02], [2.41, 7.23, 10.05], [0.7, 7.06, 10.14], [3.19, 12.28, 10.67], [4.92, 12.07, 10.76], [4.97, 8.87, 10.82], [2.87, 8.66, 10.96], [0.38, 11.89, 12.45], [2.48, 12.1, 12.58], [2.42, 8.86, 12.65], [0.69, 9.05, 12.77], [3.18, 10.28, 13.28], [4.91, 10.48, 13.39], [4.97, 7.24, 13.47], [2.87, 7.45, 13.6], [0.38, 10.67, 15.08], [2.48, 10.46, 15.21], [2.42, 7.25, 15.29], [0.69, 7.06, 15.4], [3.18, 12.27, 15.91], [4.91, 12.08, 16.02], [4.97, 8.88, 16.1], [2.87, 8.67, 16.23], [0.38, 11.89, 17.71], [2.48, 12.1, 17.84], [2.42, 8.86, 17.92], [0.69, 9.05, 18.03], [3.18, 10.28, 18.54], [4.91, 10.48, 18.66], [4.97, 7.24, 18.73], [2.87, 7.45, 18.86], [0.38, 10.7, 20.34], [2.48, 10.5, 20.44], [2.43, 7.25, 20.57], [0.7, 7.04, 20.74], [3.17, 12.31, 21.19], [4.91, 12.13, 21.26], [0.01, 8.91, 21.37], [2.88, 8.73, 21.44], [0.37, 12.0, 22.94], [2.49, 12.14, 23.11], [2.46, 8.92, 23.12], [0.74, 9.2, 23.28], [3.27, 10.32, 23.89], [0.03, 10.64, 23.97], [0.06, 7.26, 24.15], [2.9, 7.47, 23.95], [0.39, 18.38, 7.22], [2.4, 18.5, 7.27], [2.31, 15.36, 7.79], [0.69, 15.49, 7.57], [3.2, 16.75, 8.02], [4.96, 17.0, 8.08], [4.97, 13.65, 8.12], [2.89, 13.86, 8.32], [0.36, 17.09, 9.84], [2.49, 16.95, 10.02], [2.41, 13.68, 10.05], [0.7, 13.5, 10.14], [3.19, 18.73, 10.67], [4.92, 18.52, 10.76], [4.97, 15.31, 10.82], [2.87, 15.11, 10.96], [0.38, 18.33, 12.45], [2.48, 18.54, 12.58], [2.42, 15.3, 12.65], [0.69, 15.5, 12.77], [3.18, 16.73, 13.28], [4.91, 16.92, 13.39], [4.97, 13.68, 13.47], [2.87, 13.89, 13.6], [0.38, 17.11, 15.08], [2.48, 16.9, 15.21], [2.42, 13.7, 15.29], [0.69, 13.51, 15.4], [3.18, 18.72, 15.91], [4.91, 18.53, 16.02], [4.97, 15.32, 16.1], [2.87, 15.11, 16.23], [0.38, 18.33, 17.71], [2.48, 18.54, 17.84], [2.42, 15.3, 17.92], [0.69, 15.5, 18.03], [3.18, 16.73, 18.54], [4.91, 16.92, 18.66], [4.97, 13.68, 18.73], [2.87, 13.89, 18.86], [0.38, 17.11, 20.33], [2.46, 16.9, 20.42], [2.41, 13.72, 20.54], [0.69, 13.54, 20.64], [3.17, 18.69, 21.13], [4.89, 18.5, 21.27], [4.95, 15.33, 21.32], [2.87, 15.16, 21.49], [0.33, 18.29, 22.95], [2.44, 18.47, 22.99], [2.38, 15.34, 23.14], [0.66, 15.52, 23.22], [3.15, 16.75, 24.02], [4.95, 16.91, 23.99], [4.96, 13.74, 24.1], [2.87, 14.01, 24.18], [4.83, 7.4, 35.98], [3.38, 8.77, 35.87], [2.42, 7.39, 34.61], [0.77, 8.77, 34.6], [4.89, 7.4, 33.14], [3.22, 8.77, 33.13], [2.41, 7.4, 31.68], [0.74, 8.77, 31.67], [4.9, 7.4, 30.22], [3.23, 8.78, 30.22], [2.42, 7.4, 28.8], [0.75, 8.77, 28.77], [4.93, 7.39, 27.32], [3.25, 8.77, 27.31], [2.42, 7.36, 25.89], [0.94, 8.72, 26.08], [4.83, 10.16, 35.98], [3.38, 11.53, 35.87], [2.42, 10.16, 34.61], [0.77, 11.53, 34.6], [4.89, 10.16, 33.14], [3.22, 11.53, 33.13], [2.41, 10.16, 31.68], [0.74, 11.54, 31.67], [4.89, 10.16, 30.2], [3.22, 11.54, 30.21], [2.4, 10.16, 28.76], [0.73, 11.53, 28.72], [4.9, 10.14, 27.26], [3.19, 11.53, 27.25], [2.4, 10.15, 25.87], [0.72, 11.42, 25.68], [4.83, 12.92, 35.98], [3.38, 14.29, 35.87], [2.42, 12.92, 34.61], [0.77, 14.3, 34.6], [4.89, 12.92, 33.14], [3.22, 14.3, 33.13], [2.41, 12.92, 31.68], [0.74, 14.3, 31.67], [4.89, 12.92, 30.19], [3.22, 14.31, 30.2], [2.39, 12.92, 28.75], [0.73, 14.29, 28.73], [4.88, 12.89, 27.24], [3.24, 14.3, 27.27], [2.3, 12.94, 25.9], [0.8, 14.3, 25.97], [4.83, 15.68, 35.98], [3.38, 17.06, 35.87], [2.42, 15.68, 34.61], [0.77, 17.06, 34.6], [4.89, 15.68, 33.14], [3.22, 17.06, 33.13], [2.41, 15.68, 31.68], [0.74, 17.06, 31.67], [4.89, 15.69, 30.18], [3.22, 17.06, 30.19], [2.41, 15.69, 28.72], [0.74, 17.06, 28.7], [4.91, 15.68, 27.22], [3.22, 17.07, 27.17], [2.39, 15.64, 25.82], [0.74, 17.08, 25.71], [4.83, 18.44, 35.98], [3.38, 0.48, 35.87], [2.42, 18.44, 34.61], [0.77, 0.48, 34.6], [4.89, 18.44, 33.14], [3.22, 0.49, 33.13], [2.41, 18.45, 31.68], [0.74, 0.49, 31.67], [4.9, 18.44, 30.17], [3.23, 0.48, 30.19], [2.41, 18.44, 28.7], [0.75, 0.49, 28.72], [4.91, 18.45, 27.21], [3.25, 0.5, 27.22], [2.36, 18.5, 25.78], [0.83, 0.5, 25.93], [4.83, 1.87, 35.98], [3.38, 3.25, 35.87], [2.42, 1.87, 34.61], [0.77, 3.25, 34.6], [4.89, 1.87, 33.14], [3.22, 3.25, 33.13], [2.41, 1.87, 31.68], [0.74, 3.25, 31.67], [4.9, 1.87, 30.19], [3.23, 3.24, 30.22], [2.42, 1.87, 28.74], [0.75, 3.24, 28.73], [4.92, 1.89, 27.22], [3.25, 3.24, 27.29], [2.37, 1.91, 25.84], [0.71, 3.37, 25.77], [4.83, 4.63, 35.98], [3.38, 6.01, 35.87], [2.42, 4.63, 34.61], [0.77, 6.01, 34.6], [4.89, 4.63, 33.14], [3.22, 6.01, 33.13], [2.41, 4.63, 31.68], [0.74, 6.01, 31.67], [4.9, 4.63, 30.2], [3.23, 6.01, 30.23], [2.41, 4.63, 28.77], [0.76, 6.02, 28.78], [4.91, 4.65, 27.29], [3.25, 6.0, 27.33], [2.38, 4.63, 25.94], [0.9, 6.03, 26.0]], "relaxed_positions_A": [[0.39, 5.49, 7.22], [2.4, 5.61, 7.27], [2.31, 2.47, 7.79], [0.69, 2.6, 7.57], [3.2, 3.86, 8.02], [4.96, 4.11, 8.08], [4.97, 0.76, 8.12], [2.89, 0.97, 8.32], [0.36, 4.2, 9.84], [2.49, 4.06, 10.02], [2.41, 0.79, 10.05], [0.7, 0.61, 10.14], [3.19, 5.84, 10.67], [4.92, 5.63, 10.76], [4.97, 2.42, 10.82], [2.87, 2.22, 10.96], [0.38, 5.44, 12.45], [2.48, 5.65, 12.58], [2.42, 2.41, 12.65], [0.69, 2.61, 12.77], [3.18, 3.84, 13.28], [4.91, 4.03, 13.39], [4.97, 0.79, 13.47], [2.87, 1.0, 13.6], [0.38, 4.22, 15.08], [2.48, 4.01, 15.21], [2.42, 0.81, 15.29], [0.69, 0.62, 15.4], [3.18, 5.83, 15.91], [4.91, 5.64, 16.02], [4.97, 2.43, 16.1], [2.87, 2.22, 16.23], [0.38, 5.44, 17.71], [2.48, 5.65, 17.84], [2.42, 2.41, 17.92], [0.69, 2.61, 18.03], [3.18, 3.84, 18.54], [4.91, 4.03, 18.66], [4.97, 0.79, 18.73], [2.87, 1.0, 18.86], [0.38, 4.22, 20.35], [2.48, 4.03, 20.48], [2.42, 0.79, 20.53], [0.7, 0.58, 20.65], [3.18, 5.82, 21.24], [4.91, 5.59, 21.37], [4.97, 2.4, 21.32], [2.89, 2.21, 21.48], [0.33, 5.28, 23.09], [2.54, 5.6, 23.22], [2.41, 2.26, 23.15], [0.69, 2.45, 23.2], [3.16, 3.59, 24.11], [4.96, 3.78, 24.06], [4.95, 0.7, 24.07], [2.88, 0.82, 24.09], [0.39, 11.93, 7.22], [2.4, 12.06, 7.27], [2.31, 8.91, 7.79], [0.69, 9.04, 7.57], [3.2, 10.3, 8.02], [4.96, 10.56, 8.08], [4.97, 7.2, 8.12], [2.89, 7.42, 8.32], [0.36, 10.65, 9.84], [2.49, 10.5, 10.02], [2.41, 7.23, 10.05], [0.7, 7.06, 10.14], [3.19, 12.28, 10.67], [4.92, 12.07, 10.76], [4.97, 8.87, 10.82], [2.87, 8.66, 10.96], [0.38, 11.89, 12.45], [2.48, 12.1, 12.58], [2.42, 8.86, 12.65], [0.69, 9.05, 12.77], [3.18, 10.28, 13.28], [4.91, 10.48, 13.39], [4.97, 7.24, 13.47], [2.87, 7.45, 13.6], [0.38, 10.67, 15.08], [2.48, 10.46, 15.21], [2.42, 7.25, 15.29], [0.69, 7.06, 15.4], [3.18, 12.27, 15.91], [4.91, 12.08, 16.02], [4.97, 8.88, 16.1], [2.87, 8.67, 16.23], [0.38, 11.89, 17.71], [2.48, 12.1, 17.84], [2.42, 8.86, 17.92], [0.69, 9.05, 18.03], [3.18, 10.28, 18.54], [4.91, 10.48, 18.66], [4.97, 7.24, 18.73], [2.87, 7.45, 18.86], [0.38, 10.7, 20.34], [2.48, 10.5, 20.46], [2.43, 7.25, 20.58], [0.7, 7.03, 20.73], [3.18, 12.31, 21.18], [4.91, 12.12, 21.27], [0.01, 8.9, 21.38], [2.88, 8.73, 21.44], [0.39, 12.01, 22.95], [2.51, 12.13, 23.12], [2.47, 8.93, 23.12], [0.76, 9.2, 23.28], [3.27, 10.32, 23.86], [0.04, 10.64, 23.98], [0.07, 7.28, 24.16], [2.94, 7.51, 23.98], [0.39, 18.38, 7.22], [2.4, 18.5, 7.27], [2.31, 15.36, 7.79], [0.69, 15.49, 7.57], [3.2, 16.75, 8.02], [4.96, 17.0, 8.08], [4.97, 13.65, 8.12], [2.89, 13.86, 8.32], [0.36, 17.09, 9.84], [2.49, 16.95, 10.02], [2.41, 13.68, 10.05], [0.7, 13.5, 10.14], [3.19, 18.73, 10.67], [4.92, 18.52, 10.76], [4.97, 15.31, 10.82], [2.87, 15.11, 10.96], [0.38, 18.33, 12.45], [2.48, 18.54, 12.58], [2.42, 15.3, 12.65], [0.69, 15.5, 12.77], [3.18, 16.73, 13.28], [4.91, 16.92, 13.39], [4.97, 13.68, 13.47], [2.87, 13.89, 13.6], [0.38, 17.11, 15.08], [2.48, 16.9, 15.21], [2.42, 13.7, 15.29], [0.69, 13.51, 15.4], [3.18, 18.72, 15.91], [4.91, 18.53, 16.02], [4.97, 15.32, 16.1], [2.87, 15.11, 16.23], [0.38, 18.33, 17.71], [2.48, 18.54, 17.84], [2.42, 15.3, 17.92], [0.69, 15.5, 18.03], [3.18, 16.73, 18.54], [4.91, 16.92, 18.66], [4.97, 13.68, 18.73], [2.87, 13.89, 18.86], [0.39, 17.1, 20.34], [2.47, 16.9, 20.43], [2.42, 13.72, 20.54], [0.7, 13.54, 20.63], [3.18, 18.69, 21.14], [4.91, 18.5, 21.28], [4.97, 15.33, 21.36], [2.88, 15.15, 21.49], [0.36, 18.29, 22.97], [2.46, 18.47, 23.01], [2.41, 15.32, 23.16], [0.69, 15.52, 23.26], [3.17, 16.74, 24.0], [4.96, 16.91, 24.02], [4.96, 13.74, 24.13], [2.88, 13.97, 24.18], [4.78, 7.41, 36.01], [3.33, 8.79, 35.91], [2.37, 7.41, 34.64], [0.71, 8.79, 34.64], [4.84, 7.41, 33.18], [3.17, 8.79, 33.17], [2.35, 7.41, 31.72], [0.69, 8.79, 31.71], [4.85, 7.41, 30.26], [3.19, 8.8, 30.27], [2.37, 7.42, 28.83], [0.71, 8.8, 28.81], [4.88, 7.42, 27.34], [3.19, 8.81, 27.34], [2.41, 7.33, 25.9], [0.92, 8.76, 26.08], [4.78, 10.18, 36.01], [3.33, 11.55, 35.91], [2.37, 10.18, 34.64], [0.71, 11.55, 34.64], [4.84, 10.18, 33.18], [3.17, 11.55, 33.17], [2.35, 10.18, 31.72], [0.69, 11.55, 31.71], [4.84, 10.18, 30.25], [3.18, 11.56, 30.25], [2.36, 10.17, 28.8], [0.68, 11.55, 28.77], [4.87, 10.15, 27.3], [3.16, 11.54, 27.31], [2.42, 10.2, 25.86], [0.7, 11.42, 25.71], [4.78, 12.94, 36.01], [3.33, 14.31, 35.91], [2.37, 12.94, 34.64], [0.71, 14.31, 34.64], [4.84, 12.94, 33.18], [3.17, 14.32, 33.17], [2.35, 12.94, 31.72], [0.69, 14.32, 31.71], [4.84, 12.94, 30.24], [3.17, 14.32, 30.25], [2.35, 12.93, 28.79], [0.68, 14.31, 28.78], [4.84, 12.91, 27.29], [3.17, 14.32, 27.32], [2.3, 12.92, 25.94], [0.8, 14.34, 26.05], [4.78, 15.7, 36.01], [3.33, 17.07, 35.91], [2.37, 15.7, 34.64], [0.71, 17.08, 34.64], [4.84, 15.7, 33.18], [3.17, 17.08, 33.17], [2.35, 15.7, 31.72], [0.69, 17.08, 31.71], [4.84, 15.7, 30.23], [3.18, 17.08, 30.24], [2.36, 15.7, 28.77], [0.68, 17.09, 28.75], [4.85, 15.7, 27.28], [3.16, 17.09, 27.26], [2.37, 15.66, 25.85], [0.71, 17.1, 25.76], [4.78, 18.46, 36.01], [3.33, 0.5, 35.91], [2.37, 18.46, 34.64], [0.71, 0.5, 34.64], [4.84, 18.46, 33.18], [3.17, 0.5, 33.17], [2.35, 18.46, 31.72], [0.69, 0.5, 31.71], [4.84, 18.46, 30.23], [3.18, 0.5, 30.24], [2.36, 18.46, 28.76], [0.69, 0.51, 28.77], [4.85, 18.47, 27.28], [3.18, 0.52, 27.29], [2.35, 18.5, 25.84], [0.83, 0.52, 26.01], [4.78, 1.89, 36.01], [3.33, 3.26, 35.91], [2.37, 1.89, 34.64], [0.71, 3.26, 34.64], [4.84, 1.89, 33.18], [3.17, 3.27, 33.17], [2.35, 1.89, 31.72], [0.69, 3.27, 31.71], [4.84, 1.89, 30.24], [3.18, 3.26, 30.26], [2.36, 1.89, 28.78], [0.68, 3.27, 28.78], [4.86, 1.91, 27.28], [3.18, 3.26, 27.33], [2.37, 1.93, 25.86], [0.68, 3.38, 25.81], [4.78, 4.65, 36.01], [3.33, 6.03, 35.91], [2.37, 4.65, 34.64], [0.71, 6.03, 34.64], [4.84, 4.65, 33.18], [3.17, 6.03, 33.17], [2.35, 4.65, 31.72], [0.69, 6.03, 31.71], [4.84, 4.65, 30.26], [3.18, 6.03, 30.27], [2.35, 4.65, 28.82], [0.7, 6.04, 28.82], [4.85, 4.68, 27.34], [3.19, 6.02, 27.41], [2.34, 4.69, 25.99], [0.85, 6.06, 26.03]], "largest_force_eV_per_A": 0.071}, "run_times": ["structure search with the learned potential PET-MAD and D3 (280 atoms): 955 s on 16 vCPUs (AMD EPYC).", "r²SCAN+rVV10 potentials and edges of a bulk crystal in our DFT code (16 atoms): 6 s on 16 vCPUs (AMD EPYC).", "HSE06 band edges of a bulk crystal in our DFT code (16 atoms): 16 s on 16 vCPUs (AMD EPYC).", "r²SCAN+rVV10 relaxation of a slab in our DFT code, 3 runs (112 to 280 atoms): 172 to 1,256 s each on 16 vCPUs (AMD EPYC, Intel Xeon).", "r²SCAN+rVV10 single point of a slab in our DFT code (280 atoms): 354 s on 60 vCPUs (Intel Xeon).", "r²SCAN+rVV10 single point of a slab in our DFT code, 2 runs (112 to 168 atoms): 150 to 173 s each on 16 vCPUs (AMD EPYC)."]}